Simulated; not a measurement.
{"formula": "Cs2Ru2OF10", "space_group": "P2/c", "property": "magnetic ground state among collinear orders", "method": {"name": "r²SCAN", "program": "dft", "known_error": "On insulators without a U in our tests, it told rightly whether a magnet has a net moment or is an antiferromagnet in 124 of 135, missed measured ordered moments by 0.4 μB on average, and gave an order to 9 of 22 that really have none. Its competing phases and elements may have used any of our builds. Put on one zero, their energies agreed within 0.13 meV per atom in nine of ten, but about one magnetic run in fifty ended in another state."}, "notes": ["The moments are spins alone, and a site's is that within a sphere whose radius is about 0.4 of its atom's shortest bond. That holds only a third to three quarters of a 4d or 5d ion's spin.", "A label such as F1 counts that element's sites, in the structure's order."], "caution": "Some of these results are doubtful; see the notes after them.", "values": {"magnetic_order": "antiferromagnetic", "kind_of_order_is_decided_in_this_method": true, "net_moment_μB_per_formula_unit": 0.0, "site_moments_μB": {"Ru": [1.45, -1.45], "F1": [0.11, -0.11], "F2": [0.09, -0.09], "F3": [0.1, -0.1], "F4": [0.1, -0.1], "F5": [0.09, -0.09]}, "list_of_orders": [{"order": "the ground state's order (spins opposed in all of the Ru–Ru pairs at 3.49 Å, all at 5.11 Å, all at 5.25 Å and all at 5.75 Å)", "energy_meV_per_magnetic_atom": -206}, {"order": "spins opposed in all of the Ru–Ru pairs at 3.49 Å, all at 5.11 Å, none at 5.25 Å and all at 5.75 Å", "energy_meV_per_magnetic_atom": -206}, {"order": "spins opposed in all of the Ru–Ru pairs at 3.49 Å, none at 5.11 Å, all at 5.25 Å and all at 5.75 Å", "energy_meV_per_magnetic_atom": -206}, {"order": "spins opposed in all of the Ru–Ru pairs at 3.49 Å, none at 5.11 Å, all at 5.25 Å and none at 5.75 Å", "energy_meV_per_magnetic_atom": -205}, {"order": "parallel spins", "energy_meV_per_magnetic_atom": 0}]}, "structure": {"cell": {"a": 7.418, "b": 5.115, "c": 13.922, "beta": 100.65}, "sites": [["Cs", "4g", 0.266, 0.1157, 0.0884], ["Ru", "4g", 0.2088, 0.4847, 0.832], ["O", "2e", 0, 0.4003, 0.25], ["F", "4g", 0.0875, 0.1776, 0.8581], ["F", "4g", 0.1417, 0.3654, 0.4447], ["F", "4g", 0.2907, 0.338, 0.7242], ["F", "4g", 0.3408, 0.2114, 0.314], ["F", "4g", 0.4214, 0.348, 0.9127]], "relaxed_in": "r²SCAN", "starting_structure": "a guess, made by putting other elements into another crystal's structure, and relaxing or resizing it with learned potentials"}, "ground_state": {"method": "r²SCAN", "program": "dft", "energy_above_hull_meV_per_atom": 0}, "notes_on_the_results": {"notes": ["By their coarse meshes of k-points, the list's energies can be several meV off.", "Spins are opposed in all of the Ru–Ru pairs at 3.49 Å. The spins form alternating (210) layers, 3.0 Å apart. The pairs that O bridges at over 140° are Ru–O–Ru at 3.49 Å (143°), all opposed.", "This is the lowest state found from 26 collinear starts. The list's distances and energies, per Ru, are from rougher runs with fewer k-points, on one structure close to the final one. With the two compared states relaxed and with the full k-points, this state lies 137 meV per Ru below parallel spins. The list leaves out further states, from −205 up.", "Without a U, the gap in r²SCAN of a compound with moments on an open d shell can be several times too narrow.", "The ground state leaves out spin–orbit coupling, which is strong on Ru, and can change or remove the moments, and with them the order and any gap."]}}